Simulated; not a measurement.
{"material": "Fm-3m ErAs(100) on F-43m ZnTe(100)", "family": "metals on semiconductors and insulators", "design": {"substrate": "ZnTe", "film": "ErAs", "fit": 1}, "method": "One abrupt interface between two stoichiometric slabs in vacuum, at 0 K, with the film strained to the substrate. Indices are on the axes of each space group's standard setting. Each crystal was relaxed beforehand in r²SCAN+rVV10 in VASP. The learned potential PET-MAD ranked its faces and endings, and with D3 chose the arrangement, and but for magnetic metals and some other magnets set the film's thinning and inner displacements and each slab's far face, which DFT holds as they are. r²SCAN+rVV10 in our DFT code (PAW, 480 eV, dipole correction) relaxed up to 6 Å on each side of the interface, and the same atoms of each slab alone, for up to three pairs of endings. The values are those of the pair with the highest work of separation less the cost of its two cuts, which is the potential's less what the bare slabs gain in DFT. Band edges are those of the unstrained bulk crystals in HSE06, plus any spin–orbit shift from r²SCAN in VASP, lined up by the atoms' potentials in each slab's middle, and followed to the interface along any field there.", "check_against_measurements": {"summary": "The barriers were compared with published measurements on 249 pairs, whatever face was measured and with a pair's two barriers related by its measured gap, and were 0.45 eV off for electrons and 0.53 for holes (root mean square), with the largest misses on wide gaps. Their differences between two substrates under one metal beat predicting none, though for electrons only narrowly without the gaps of over 5 eV, but those between two metals on one substrate didn't: they were 0.44 eV off against 0.38, though 70% of those measured at 0.2 eV or more had the right sign. The works were compared with those of 62 pairs, mostly from liquid drops on ceramics or glass and then raised by 28% (the median by which the solid metals' calculated surface energies exceed their liquids' measured surface tensions), and were 0.76 J/m² too high on average, most of all on nitrides, SiC and diamond, and their differences were worse than predicting none (1.04 against 0.54 J/m²). The dipole is unchecked. Where two metals' barriers were calculated to differ by 0.65 eV or more, the measured difference was typically a third of that, so a ranking of metals is the calculation's, and may not hold in real contacts. The 25 electron barriers that were calculated at 0.6 eV or less, with 1.5 eV or more for holes, were 0.5 eV too low on average. About a fifth of the library was added after this comparison: most of its magnets, ordered alloys and semimetals, every crystal of over 24 atoms, and those with Pr, Nd or a noble gas. Eleven electron barriers with those metals, seven of them Cr's, were then 0.77 eV off, or 0.43 without Cr on BN, which was 2.2 eV too low. Three more were stopped unfinished.", "properties": {"electron barrier": {"bar": "missed, with an error in a change of substrate of 0.63 eV, against a bar of 0.40 and 1.31 for predicting no change", "least_change_taken_as_resolved": "0.65 eV"}, "hole barrier": {"bar": "missed, with an error in a change of substrate of 0.80 eV, against a bar of 0.40 and 1.71 for predicting no change", "least_change_taken_as_resolved": "0.8 eV"}}, "failed": {"a barrier's change between two metals on one substrate": "an error of 0.44 eV, against a bar of 0.40 and 0.38 for predicting no change", "work of separation": "an error in a change of 1.04 J/m², against a bar of 0.45 and 0.54 for predicting no change"}}, "known_limit": "Against measurements of liquid metals on crystals with a gap, this method's works of separation did worse than predicting no change. They are those of ideal, clean faces, and can be many times the measured ones, above all on diamond, SiC and nitrides. Where our DFT code holds a lanthanide's 4f shell in the core, it uses pslibrary's PAW files with an added f projector. That projector was set by agreement with VASP, so a repeat in VASP isn't wholly independent. Our DFT code often warns that a k-mesh, which is shifted off Γ, lacks the crystal's symmetry. For 107 bulk crystals with that warning, the HSE06 gaps were within 0.1 eV of VASP's. Its effect on the slabs is untested.", "warnings": ["The 4f electrons of Er are held in the core, as for a trivalent atom, by pslibrary's PAW files with an added f projector that was set by agreement with VASP.", "Nothing tests how far the two crystals would react in time, or whether this interface could be grown. Other faces, endings or oxygen contents can give very different values."], "caution": "Some of these results are doubtful; see the notes after them.", "substrate": {"formula": "ZnTe", "space_group": "F-43m", "lattice_lengths_A": [6.085, 6.085, 6.085], "face": "(100)", "cells_in_the_ending": 2, "outer_planes_before_relaxing": "Zn, Te₂ at 1.5 Å", "on_the_relaxed_bare_face": "each element's outermost atom lies at a depth of 0.0 Å for Zn and 0.0 Å for Te", "hse06_gap_eV": 2.03, "r2scan_rvv10_gap_without_spin_orbit_coupling_eV": 1.83, "spin_orbit_coupling_included": true, "bare_ionisation_energy_eV": 5.19, "bare_electron_affinity_eV": 3.15}, "film": {"formula": "ErAs", "space_group": "Fm-3m", "lattice_lengths_A": [5.739, 5.739, 5.739], "face": "(100)", "cells_in_the_ending": 1, "outer_planes_before_relaxing": "ErAs, ErAs at 2.9 Å", "on_the_relaxed_bare_face": "each element's outermost atom lies at a depth of 0.0 Å for As and 0.2 Å for Er", "note": "The lattice lengths are the unstrained crystal's, and the bare levels the strained film's.", "bare_work_function_eV": 4.11}, "fit": "9 cells of ErAs(100) on 8 of ZnTe(100), with [01-1] along [001], in 148.1 Å² and 186 atoms; the film is strained by +0.0% and +0.0% in the plane and +0.2% along its normal", "values": {"electron_barrier_eV": 1.56, "hole_barrier_eV": 0.48, "work_of_separation_J_per_m2": 0.64, "shortest_distance_across_A": 2.44, "interface_dipole_eV": -0.61}, "standard_errors": {}, "definitions": {"electron_barrier_eV": "The substrate's conduction edge less the Fermi level.", "hole_barrier_eV": "The Fermi level less the substrate's valence edge.", "work_of_separation_J_per_m2": "The energy to part the interface into two relaxed slabs, with the film still strained.", "shortest_distance_across_A": "The shortest distance between an atom of the substrate and one of the film.", "interface_dipole_eV": "How far joining raises the film's levels against the substrate's, from where a common vacuum level puts them."}, "search": ["the learned potential PET-MAD, with D3's dispersion, relaxed 32 placings of 2 pairs of endings, and has a work of separation of 0.67 J/m² for this one", "ZnTe(100) is made neutral by a partly filled outer plane, and ends, before relaxing and in 2 cells of its face, in Zn, Te₂ at 1.5 Å", "ErAs ends, before relaxing and in one cell of its face, in ErAs, ErAs at 2.9 Å", "the potential has no spin, and was given Y in place of Er"], "other_endings": ["in the same DFT with ZnTe ending in Te, Zn₂ at 1.5 Å, which ranks 0.63 J/m² behind: electron barrier 0.25 eV, hole barrier 1.79 eV, dipole −0.28 eV and work of separation 0.23 J/m², with a bare ionisation energy of 6.17 eV for ZnTe and As–Te nearest across (its joined cell's furthest atom, of Zn, moved 0.75 Å; less sure, for charge in r²SCAN's own bands)"], "bonding": "shortest distance across 2.44 Å (As–Zn, the film's atom first); contacts within 1.17 times their covalent radii and 0.7 Å of both atoms' shortest: As–Zn 2.7 per nm² at 2.44–2.48 Å, Er–Zn 1.4 per nm² at 3.05 Å, Er–Te 5.4 per nm² at 3.26–3.49 Å", "structure": {"cell_A": [[8.606, 8.606, 0.0], [-8.606, 8.606, 0.0], [0.0, 0.0, 44.8]], "symbols": "Zn Te Te Zn Zn Te Te Zn Zn Te Te Zn Zn Te Te Zn Zn Te Te Zn Zn Te Te Zn Zn Te Te Zn Zn Te Te Zn Zn Te Te Zn Zn Te Te Zn Zn Te Te Zn Zn Te Te Zn Zn Te Te Zn Zn Te Te Zn Zn Te Te Zn Zn Te Te Zn Zn Te Te Zn Zn Te Te Zn Zn Te Te Zn Zn Te Te Zn Zn Te Te Zn Zn Te Te Zn Zn Te Te Zn Zn Te Te Zn Er As Er As Er As Er As Er As Er As Er As Er As Er As Er As Er As Er As Er As Er As Er As Er As Er As Er As Er As Er As Er As Er As Er As Er As Er As Er As Er As Er As Er As Er As Er As Er As Er As Er As Er As Er As Er As Er As Er As Er As Er As Er As Er As Er As Er As", "substrate_atoms": 96, "positions_from_the_learned_potential_A": [[-4.31, 4.31, 7.24], [0.0, 6.18, 7.28], [0.0, 2.44, 7.29], [-2.15, 6.45, 8.88], [-2.15, 2.15, 8.88], [-2.16, 4.3, 10.42], [2.17, 4.3, 10.41], [-4.3, 4.3, 11.94], [0.0, 4.3, 11.94], [0.0, 6.45, 13.46], [0.0, 2.15, 13.46], [-2.15, 6.45, 14.98], [-2.15, 2.15, 14.98], [-2.15, 4.3, 16.5], [2.15, 4.3, 16.5], [-4.3, 4.3, 18.02], [0.0, 4.3, 18.02], [-0.0, 6.44, 19.44], [-0.0, 2.16, 19.67], [-2.14, 6.44, 20.93], [6.42, 10.78, 21.21], [-2.35, 4.47, 22.64], [2.34, 4.47, 22.64], [-0.01, 5.0, 23.5], [-0.0, 0.01, 7.24], [-4.3, 10.48, 7.28], [-4.3, 6.74, 7.29], [-6.45, 10.76, 8.88], [-6.45, 6.46, 8.88], [-6.47, 8.61, 10.42], [-2.14, 8.61, 10.41], [-8.61, 8.61, 11.94], [-4.3, 8.61, 11.94], [-4.3, 10.76, 13.46], [-4.3, 6.45, 13.46], [2.15, 2.15, 14.98], [-6.45, 6.45, 14.98], [-6.45, 8.61, 16.5], [-2.15, 8.61, 16.5], [-8.61, 8.61, 18.02], [-4.3, 8.61, 18.02], [-4.35, 10.75, 19.55], [-4.35, 6.46, 19.54], [-6.42, 10.78, 21.21], [2.18, 15.03, 21.2], [-6.38, 8.6, 22.77], [-1.74, 8.6, 22.4], [-3.94, 8.6, 23.58], [-0.0, 8.61, 7.24], [4.31, 10.48, 7.28], [4.3, 6.74, 7.29], [2.16, 10.76, 8.88], [2.15, 6.46, 8.88], [2.14, 8.61, 10.42], [6.47, 8.61, 10.41], [0.0, 8.61, 11.94], [4.3, 8.61, 11.94], [4.3, 10.76, 13.46], [4.3, 6.45, 13.46], [2.15, 10.76, 14.98], [2.15, 6.45, 14.98], [2.15, 8.61, 16.5], [6.45, 8.61, 16.5], [0.0, 8.61, 18.02], [4.3, 8.61, 18.02], [4.35, 10.75, 19.54], [4.35, 6.46, 19.54], [2.14, 10.77, 20.93], [2.13, 6.44, 20.93], [1.74, 8.6, 22.4], [6.37, 8.6, 22.77], [3.94, 8.6, 23.59], [4.3, 4.31, 7.24], [0.0, 14.78, 7.28], [0.0, 11.05, 7.29], [-2.15, 15.06, 8.88], [-2.15, 10.76, 8.88], [-2.16, 12.91, 10.42], [2.17, 12.91, 10.41], [4.3, 4.3, 11.94], [0.0, 12.91, 11.94], [0.0, 15.06, 13.46], [0.0, 10.76, 13.46], [6.45, 6.45, 14.98], [-2.15, 10.76, 14.98], [-2.15, 12.91, 16.5], [2.15, 12.91, 16.5], [4.3, 4.3, 18.02], [0.0, 12.91, 18.02], [-0.0, 15.05, 19.67], [-0.0, 10.78, 19.44], [6.42, 6.42, 21.2], [-2.14, 10.77, 20.93], [-2.35, 12.73, 22.64], [2.34, 12.73, 22.64], [-0.01, 12.21, 23.5], [5.73, 8.61, 37.41], [8.6, 8.61, 37.56], [8.6, 8.6, 34.61], [5.73, 8.61, 34.58], [5.74, 8.6, 31.69], [-0.0, 17.21, 31.69], [8.6, 8.6, 28.84], [5.73, 8.6, 28.84], [5.82, 8.61, 25.97], [8.6, 8.61, 26.01], [-0.0, 2.87, 37.41], [2.87, 2.87, 37.56], [2.87, 2.87, 34.61], [-0.0, 2.87, 34.58], [-0.0, 2.87, 31.69], [-5.74, 11.47, 31.69], [-5.72, 11.48, 28.79], [-0.0, 2.89, 28.82], [-0.0, 2.81, 26.02], [-5.75, 11.44, 25.93], [2.86, 5.74, 37.41], [5.73, 5.74, 37.56], [5.74, 5.74, 34.61], [2.87, 5.74, 34.58], [2.87, 5.73, 31.69], [-2.87, 14.34, 31.69], [5.72, 5.73, 28.79], [2.85, 5.74, 28.74], [2.91, 5.67, 25.81], [5.74, 5.78, 25.93], [-0.0, 14.34, 37.41], [2.87, 14.34, 37.56], [2.87, 14.34, 34.61], [-0.0, 14.34, 34.58], [-0.0, 14.34, 31.69], [2.87, 14.34, 31.69], [-5.73, 5.73, 28.79], [-0.0, 14.32, 28.82], [-0.01, 14.4, 26.02], [-5.75, 5.77, 25.93], [-5.74, 8.61, 37.41], [-2.87, 8.61, 37.56], [-2.87, 8.6, 34.61], [-5.74, 8.61, 34.58], [-5.74, 8.6, 31.69], [-2.87, 8.6, 31.69], [-2.87, 8.6, 28.76], [-5.74, 8.61, 28.84], [-5.83, 8.61, 25.97], [-2.94, 8.61, 25.84], [-2.87, 11.48, 37.41], [-0.0, 11.48, 37.56], [-0.0, 11.47, 34.61], [-2.87, 11.47, 34.58], [-2.87, 11.47, 31.69], [-0.0, 11.47, 31.69], [-0.0, 11.44, 28.75], [-2.86, 11.47, 28.74], [-2.92, 11.55, 25.81], [-0.01, 11.45, 25.81], [2.86, 11.48, 37.41], [5.73, 11.48, 37.56], [5.74, 11.47, 34.61], [2.87, 11.47, 34.58], [2.87, 11.47, 31.69], [5.74, 11.47, 31.69], [5.72, 11.48, 28.79], [2.85, 11.47, 28.74], [2.91, 11.55, 25.81], [5.74, 11.44, 25.93], [-2.87, 5.74, 37.41], [-0.0, 5.74, 37.56], [-0.0, 5.74, 34.61], [-2.87, 5.74, 34.58], [-2.87, 5.73, 31.69], [-0.0, 5.73, 31.69], [-0.0, 5.77, 28.76], [-2.86, 5.74, 28.74], [-2.92, 5.67, 25.81], [-0.0, 5.76, 25.81], [-0.0, 8.61, 37.41], [2.87, 8.61, 37.56], [2.87, 8.6, 34.61], [-0.0, 8.61, 34.58], [-0.0, 8.6, 31.69], [2.87, 8.6, 31.69], [2.87, 8.6, 28.76], [-0.0, 8.61, 28.63], [-0.01, 8.61, 25.34], [2.93, 8.61, 25.84]], "relaxed_positions_A": [[-4.31, 4.31, 7.24], [0.0, 6.18, 7.28], [0.0, 2.44, 7.29], [-2.15, 6.45, 8.88], [-2.15, 2.15, 8.88], [-2.16, 4.3, 10.42], [2.17, 4.3, 10.41], [-4.3, 4.3, 11.94], [0.0, 4.3, 11.94], [0.0, 6.45, 13.46], [0.0, 2.15, 13.46], [-2.15, 6.45, 14.98], [-2.15, 2.15, 14.98], [-2.15, 4.3, 16.5], [2.15, 4.3, 16.5], [-4.3, 4.3, 18.02], [0.0, 4.3, 18.02], [-0.0, 6.43, 19.44], [0.0, 2.16, 19.66], [-2.14, 6.44, 20.94], [6.42, 10.78, 21.21], [-2.35, 4.48, 22.65], [2.35, 4.48, 22.65], [-0.0, 5.0, 23.49], [-0.0, 0.01, 7.24], [-4.3, 10.48, 7.28], [-4.3, 6.74, 7.29], [-6.45, 10.76, 8.88], [-6.45, 6.46, 8.88], [-6.47, 8.61, 10.42], [-2.14, 8.61, 10.41], [-8.61, 8.61, 11.94], [-4.3, 8.61, 11.94], [-4.3, 10.76, 13.46], [-4.3, 6.45, 13.46], [2.15, 2.15, 14.98], [-6.45, 6.45, 14.98], [-6.45, 8.61, 16.5], [-2.15, 8.61, 16.5], [-8.61, 8.61, 18.02], [-4.3, 8.61, 18.02], [-4.35, 10.75, 19.54], [-4.35, 6.46, 19.54], [-6.42, 10.78, 21.21], [2.18, 15.03, 21.21], [-6.39, 8.6, 22.78], [-1.75, 8.6, 22.41], [-3.95, 8.6, 23.58], [-0.0, 8.61, 7.24], [4.31, 10.48, 7.28], [4.3, 6.74, 7.29], [2.16, 10.76, 8.88], [2.15, 6.46, 8.88], [2.14, 8.61, 10.42], [6.47, 8.61, 10.41], [0.0, 8.61, 11.94], [4.3, 8.61, 11.94], [4.3, 10.76, 13.46], [4.3, 6.45, 13.46], [2.15, 10.76, 14.98], [2.15, 6.45, 14.98], [2.15, 8.61, 16.5], [6.45, 8.61, 16.5], [0.0, 8.61, 18.02], [4.3, 8.61, 18.02], [4.35, 10.75, 19.54], [4.35, 6.46, 19.54], [2.13, 10.77, 20.94], [2.14, 6.44, 20.94], [1.74, 8.61, 22.41], [6.38, 8.61, 22.78], [3.95, 8.61, 23.58], [4.3, 4.31, 7.24], [0.0, 14.78, 7.28], [0.0, 11.05, 7.29], [-2.15, 15.06, 8.88], [-2.15, 10.76, 8.88], [-2.16, 12.91, 10.42], [2.17, 12.91, 10.41], [4.3, 4.3, 11.94], [0.0, 12.91, 11.94], [0.0, 15.06, 13.46], [0.0, 10.76, 13.46], [6.45, 6.45, 14.98], [-2.15, 10.76, 14.98], [-2.15, 12.91, 16.5], [2.15, 12.91, 16.5], [4.3, 4.3, 18.02], [0.0, 12.91, 18.02], [-0.0, 15.05, 19.66], [-0.0, 10.78, 19.44], [6.42, 6.43, 21.21], [-2.14, 10.77, 20.94], [-2.35, 12.74, 22.65], [2.35, 12.73, 22.65], [-0.0, 12.21, 23.49], [5.73, 8.61, 37.33], [8.6, 8.61, 37.48], [8.6, 8.61, 34.53], [5.73, 8.61, 34.5], [5.73, 8.61, 31.61], [-0.0, 17.21, 31.61], [8.6, 8.61, 28.8], [5.73, 8.61, 28.8], [5.82, 8.61, 25.99], [8.6, 8.61, 25.99], [-0.01, 2.87, 37.33], [2.86, 2.87, 37.48], [2.87, 2.87, 34.53], [-0.0, 2.87, 34.5], [-0.0, 2.87, 31.61], [-5.74, 11.47, 31.61], [-5.73, 11.47, 28.75], [-0.0, 2.89, 28.78], [-0.0, 2.8, 26.04], [-5.75, 11.44, 25.9], [2.86, 5.74, 37.33], [5.73, 5.74, 37.48], [5.73, 5.74, 34.53], [2.86, 5.74, 34.5], [2.87, 5.74, 31.61], [-2.87, 14.34, 31.61], [5.72, 5.74, 28.75], [2.85, 5.74, 28.71], [2.91, 5.66, 25.85], [5.75, 5.77, 25.9], [-0.01, 14.35, 37.33], [2.86, 14.35, 37.48], [2.87, 14.35, 34.53], [-0.0, 14.35, 34.5], [-0.0, 14.34, 31.61], [2.87, 14.34, 31.61], [-5.73, 5.74, 28.75], [-0.0, 14.32, 28.78], [-0.0, 14.41, 26.04], [-5.75, 5.77, 25.9], [-5.74, 8.61, 37.33], [-2.87, 8.61, 37.48], [-2.87, 8.61, 34.53], [-5.74, 8.61, 34.5], [-5.74, 8.61, 31.61], [-2.87, 8.61, 31.61], [-2.87, 8.61, 28.73], [-5.74, 8.61, 28.8], [-5.82, 8.61, 25.99], [-2.94, 8.61, 25.84], [-2.87, 11.48, 37.33], [-0.0, 11.48, 37.48], [-0.0, 11.48, 34.53], [-2.87, 11.48, 34.5], [-2.87, 11.47, 31.61], [-0.0, 11.47, 31.61], [-0.0, 11.44, 28.73], [-2.86, 11.47, 28.71], [-2.91, 11.55, 25.85], [-0.0, 11.46, 25.81], [2.86, 11.48, 37.33], [5.73, 11.48, 37.48], [5.73, 11.48, 34.53], [2.86, 11.48, 34.5], [2.87, 11.47, 31.61], [5.73, 11.47, 31.61], [5.72, 11.47, 28.75], [2.85, 11.47, 28.71], [2.91, 11.55, 25.85], [5.75, 11.44, 25.9], [-2.87, 5.74, 37.33], [-0.0, 5.74, 37.48], [-0.0, 5.74, 34.53], [-2.87, 5.74, 34.5], [-2.87, 5.74, 31.61], [-0.0, 5.74, 31.61], [-0.0, 5.77, 28.73], [-2.86, 5.74, 28.71], [-2.91, 5.66, 25.85], [-0.0, 5.75, 25.81], [-0.01, 8.61, 37.33], [2.86, 8.61, 37.48], [2.87, 8.61, 34.53], [-0.0, 8.61, 34.5], [-0.0, 8.61, 31.61], [2.87, 8.61, 31.61], [2.87, 8.61, 28.73], [-0.0, 8.61, 28.58], [-0.0, 8.61, 25.42], [2.94, 8.61, 25.84]], "largest_force_eV_per_A": 0.014}, "notes_on_the_results": {"warnings": ["ZnTe's bare levels, and so the dipole, are those of its partly filled plane, and may be far from a real surface's. So may the line-up, where the crystals hardly bond.", "ErAs has few states at its Fermi level, which its faces, strain or doping can therefore move, and it's calculated without spin–orbit coupling.", "Alone, the slab of ZnTe has rearranged, moving an atom of Zn by 1.4 Å. Its bare levels are that slab's, and the work is measured against it."]}, "run_times": ["structure search with the learned potential PET-MAD and D3 (186 atoms): 262 s on 16 vCPUs (AMD EPYC).", "r²SCAN+rVV10 potentials and edges of a bulk crystal in our DFT code (2 atoms): 4 s on 16 vCPUs (AMD EPYC).", "HSE06 band edges of a bulk crystal in our DFT code (2 atoms): 26 s on 16 vCPUs (Intel Xeon).", "r²SCAN+rVV10 relaxation of a slab in our DFT code, 5 runs (90 to 186 atoms): 71 to 2,280 s each on 16 vCPUs (AMD EPYC).", "r²SCAN+rVV10 single point of a slab in our DFT code, 2 runs (186 atoms): 495 to 858 s each on 60 vCPUs (AMD EPYC, Intel Xeon).", "r²SCAN+rVV10 single point of a slab in our DFT code, 3 runs (90 to 96 atoms): 93 to 275 s each on 16 vCPUs (AMD EPYC)."]}